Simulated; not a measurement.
{"film": "amorphous In–Sn–Zn oxide (In:Sn:Zn = 1:1:1)", "defect": "one H in an oxygen vacancy", "series": "Single H atoms in oxygen vacancies in amorphous In–Sn–Zn oxide (In:Sn:Zn = 1:1:1), from site to site", "method": "Plane-wave PAW DFT in our DFT code, at the one k-point (¼, ¼, ¼) and at the film's own fixed lattice. r²SCAN found the structures, with the middle of a smooth cutoff at 330 eV in the searches and then at 540 eV. HSE06, DD-PBE0 and HISS are single points at those structures, at 510 eV. DD-PBE0 has 1/ε∞ = 0.256 of exact exchange, by the film's calculated ε∞, and HISS is a double range-separated hybrid. An even number of electrons was relaxed without spin, and then tested for a lower magnetic state in r²SCAN, but in the hybrids only at saddles with a narrow gap. \"HSE06, relaxed\" is no single point, but has each structure converged again in HSE06. At each charge DFT relaxed starting structures about the site, and for a full shell that stayed there a learned potential proposed more. The lowest form at the site was taken, which needn't be the lowest in the cell. Where hops were searched, it then settled, step by step, into any lower minimum that it reaches with its electrons kept, either over less than 0.2 eV or, if that minimum is no hop away, by a way no higher than its lowest hop. Values are for the settled form unless they say otherwise. Only forms with the H on metal were searched, and a hydroxyl beside trapped electrons may lie lower, as one did by 1.1 eV in r²SCAN in a cell of amorphous SnO₂. Further electrons count as the defect's if a metal within 4.2 Å of the H has a good share of them, so their trap may be a new bond beside it. Some starts at −1 moved metals, an O or the H by 1 to 3 Å to make room for one, and how fast such a form arises is unknown. The learned potential followed up only the first round of those starts, and only where that gave a new or lower form. A hop moves an O or H by over 1.5 Å to another site, or changes what an H is bonded to. It keeps any trapped electrons at every minimum and saddle on its way, and in r²SCAN has a barrier back of at least 0.15 eV. Its barrier is r²SCAN's highest saddle over the start, with no zero-point energy or correction for images. Where it has several, those within 0.1 eV of that one were tested too, and some lower ones, as where its prefactor is large. Its rate adds the waiting time over any of them that lengthens the wait by a quarter or more in some method. An untested one may still be the slowest. A rate is along that one way, and counts no time in any minimum but the start. A hop's end may fall further. A single hop may be undone, so these aren't the activation energies of diffusion. Climbing-image nudged elastic bands (NEBs) ran towards the likeliest neighbouring minima. A saddle was sought at each hump, and any that converged was relaxed down both sides, until saddles, or NEBs with no hump, joined the two ends, or a few rounds had run. The lowest hops found are given, with each sort of end in turn. Rates are from harmonic transition-state theory with quantum modes and no thermal expansion, times Skodje and Truhlar's tunnelling factor for a parabolic barrier. A prefactor is one saddle's rate divided by exp(−barrier/kT), so it includes the zero-point energy, which the barrier leaves out. Every method's rate has r²SCAN's prefactor, in which any other mode within 15 cm⁻¹ of zero counts as 15. The modes are the whole cell's, at the lower cutoff. Structures and charges are r²SCAN's. A metal counts as bonded to O and to H within 2.65 and 2.45 Å for In, 2.6 and 2.35 Å for Sn and 2.5 and 2.25 Å for Zn. A bond to O is broken or made if it passes that by 0.15 Å on both sides. Coordinates are in Å from the O, the vacant site, the H or the middle of two H.", "film's_making": "The film is modelled by 6 cubic and periodic cells of 150 atoms, with no surface and no hydrogen of their own. They're fully oxidised (In at +3, Sn at +4, Zn at +2), so no cation dopes them, and they have no carriers. A learned potential cooled each from a melt, at 30 K/ps from 1,900 to 700 K, at no pressure. Its cations began mixed at random, and cells so small can't show whether they would separate. 1 more of this film's cells was dropped for beginning to crystallise. r²SCAN relaxed the cells to zero pressure, though a cube keeps a shear stress, mostly of 1 to 2 GPa, and aged them: it put a vacancy (neutral, and +2) or a proton at each O, or a hydride beside each metal atom, relaxed, undid that and relaxed again, and kept forms that were over 0.04 eV lower with no O–O or metal–metal bond. A wider search can still find lower ones. A sputtered or ALD film isn't made so, and its structure may differ.", "known_errors": "A random sample of defects was repeated, across some tens of amorphous oxides of In or Sn with various other cations. At the same structures, 55 r²SCAN barriers differed in VASP by 0.04 eV (root mean square; 5% of their mean). Against the RPA at the same structures, 227 barriers differed by 14% of their mean in r²SCAN, 8% in HSE06, 7% in DD-PBE0 and 18% in HISS (root mean squares). On average r²SCAN's were 7% lower, and HISS's 7% higher. The following tests are of the same methods in amorphous In–Ga–Zn oxides, and not in this film. At 34 sites r²SCAN's search was repeated with twice the effort and another seed. Of their 50 lowest barriers, 37 stayed within 0.05 eV. The rest moved by a median of 24%, and three several-fold, mostly as the defect began in another form. At the full cutoff and with opposite finite differences, 12 hops' r²SCAN prefactors moved by 0.08 of a decade (root mean square; 20%), but the harmonic approximation itself wasn't tested. Converged again in cells eight times as large, in r²SCAN at the lower cutoff, 61 barriers moved by 0.10 eV (root mean square; 12% of their mean), and most where the defect rearranges the film widely. Nine more had saddles whose filled level lay over r²SCAN's conduction edge or within 0.3 eV of it, and at least four of those ionised. Even with their electrons kept at the defect, the nine fell by 25% on average (17% in HSE06 at those structures), and two by over 75%.", "lab_check": "Nothing that this method gives for defects in this film has been checked against measurements. Against six measured amorphous oxides with Sn or Mg, HSE06's gaps were on average 31% too narrow, and HISS's and DD-PBE0's 12 and 15% off (root mean squares). What follows is of the same method in oxides of In, Ga and Zn alone. We found no measured barrier or rate that is known to be this defect's, so these values are unchecked. Models of films' anneals and transistors' drift that were built on like calculations have missed their tests against measurements.", "cell": {"atoms": "In20 Sn20 Zn20 O90", "side_Å": 12.32, "film's_density_g/cm³": 6.49}, "site": "cell 4, site 62 (Sn3Zn), an O that was chosen at random, apart from its cell's others", "charges": [{"charge": "+1", "start": {"vacant_O_site_in_the_perfect_film": {"its_metals_(and_how_many_O_each_has)": "Zn at 2.04 Å (4 O), Sn at 2.05 Å (5 O), Sn at 2.21 Å (6 O), Sn at 2.25 Å (6 O)", "Bader_charge_e": -1.32, "electron's_potential_energy_over_the_mean_at_O_eV": -0.54}, "hydrogen_is": "H on metal", "hydrogen": [{"nearest_O_Å": 2.548, "its_metals": "Sn at 1.87 Å (5 O), Zn at 2.06 Å (4 O), Sn at 2.12 Å (5 O)", "Bader_charge_e": -0.49}]}, "search": "36 relaxations at neighbouring places, 28 NEBs and 37 saddles", "hops": [{"hop": "from H on metal to a hydroxyl", "saddles_on_the_way": 1, "H_moves_Å": [1.32], "film's_change": {"furthest_move": "O by 0.62 Å", "move_over_0.5_Å": "1 O", "bonds_broken": "1 Sn–O and 2 Zn–O"}, "saddle": {"its_unstable_mode_moves_most": "H", "hydrogen": [{"nearest_O_Å": 1.439, "next_O_Å": 2.61, "between_those_O_Å": 2.68, "nearest_O's_metals": "Zn at 2.02 Å (4 O), Zn at 2.06 Å (5 O), Sn at 2.10 Å (6 O)", "its_metals": "Sn at 2.05 Å (5 O), Zn at 2.13 Å (4 O), Sn at 2.34 Å (5 O)", "Bader_charge_e": -0.1}], "atoms_within_3.5_Å_of_the_moving_H_xyz": "H 0.00 0.00 0.00; O -1.00 -0.03 -1.04; Sn 0.66 -1.28 1.46; Zn -2.00 0.20 0.70; Sn 0.90 1.70 1.33; Sn -0.76 -2.09 -1.33; O 1.15 -1.42 -1.87; O -1.25 2.02 1.36; O 0.45 2.77 -0.40; O -0.19 -2.82 0.46; O 2.67 1.04 0.40; O -1.72 -1.11 2.08; In 2.48 0.28 -1.64; Zn -0.65 1.14 -2.69; O 1.14 0.28 2.82; O 2.52 -1.73 0.72; O 1.25 1.41 -2.85", "imaginary_wavenumber_cm⁻¹": 1207}, "end": {"hydrogen_is": "a hydroxyl", "hydrogen": [{"nearest_O_Å": 0.971, "next_O_Å": 2.43, "between_those_O_Å": 2.7, "nearest_O's_metals": "Zn at 2.11 Å (4 O), Sn at 2.19 Å (6 O), Zn at 2.19 Å (5 O)", "Bader_charge_e": 0.55}], "trapped_electrons": {"of_the_highest_filled_level": "Sn with 5 O has 15% (and gains 0.65 e), Sn with 5 O has 8% (and gains 0.42 e)", "closest_of_those_metals": "Sn–Sn at 2.86 Å, against 3.11 in the perfect film"}}, "end_over_the_start_eV": {"r²SCAN": -0.16, "HSE06": -0.31, "DD-PBE0": -0.29, "HISS": -0.22}, "barrier_eV": {"r²SCAN": 0.76, "HSE06": 0.74, "DD-PBE0": 0.75, "HISS": 0.9, "HSE06, relaxed": 0.72}, "barrier's_range_across_methods": {"eV": 0.18, "percent_of_their_mean": 23}, "zero-point_change_eV": -0.07, "rates": {"100 °C": {"prefactor_THz": 220.0, "log10_of_the_rate_per_second": {"r²SCAN": 4.1, "HSE06": 4.4, "DD-PBE0": 4.2, "HISS": 2.1, "HSE06, relaxed": 4.6}, "range_in_decades": 2.4, "H's_rate_over_D's": 3.5}, "250 °C": {"prefactor_THz": 84.0, "log10_of_the_rate_per_second": {"r²SCAN": 6.6, "HSE06": 6.8, "DD-PBE0": 6.7, "HISS": 5.2, "HSE06, relaxed": 6.9}, "range_in_decades": 1.7, "H's_rate_over_D's": 2.1}, "400 °C": {"prefactor_THz": 58.0, "log10_of_the_rate_per_second": {"r²SCAN": 8.1, "HSE06": 8.2, "DD-PBE0": 8.1, "HISS": 7.0, "HSE06, relaxed": 8.3}, "range_in_decades": 1.3, "H's_rate_over_D's": 1.8}}, "notes": ["At the end, relaxing in HSE06 led to another structure, with a move of 0.6 Å, so that has no value."]}, {"hop": "from H on metal to a hydroxyl", "saddles_on_the_way": 2, "H_moves_Å": [2.36], "film's_change": {"furthest_move": "Zn by 1.18 Å", "move_over_0.5_Å": "2 Zn", "bonds_broken": "1 In–O, 1 Sn–O and 3 Zn–O", "bonds_made": "1 In–O and 3 Zn–O"}, "saddle": {"its_unstable_mode_moves_most": "H", "hydrogen": [{"nearest_O_Å": 1.424, "next_O_Å": 2.54, "between_those_O_Å": 2.75, "nearest_O's_metals": "Sn at 2.04 Å (5 O), In at 2.11 Å (5 O)", "its_metals": "Sn at 1.89 Å (5 O), Sn at 2.15 Å (5 O)", "Bader_charge_e": -0.06}], "atoms_within_3.5_Å_of_the_moving_H_xyz": "H 0.00 0.00 0.00; O 1.21 0.75 0.01; Sn -0.28 -1.41 1.23; Sn -0.06 1.77 1.23; In 1.53 0.12 -1.98; O 1.58 -1.92 0.54; O 0.00 -1.47 -2.12; O 0.14 0.22 2.58; Zn -2.78 0.20 0.56; O -0.54 2.79 -0.52; O -2.58 0.07 -1.62; Sn -1.91 -1.88 -1.47; O -1.23 -2.89 0.13; O -2.17 1.98 1.23; O 0.29 1.34 -3.07; O -2.64 -1.22 1.86", "imaginary_wavenumber_cm⁻¹": 1303}, "end": {"hydrogen_is": "a hydroxyl", "hydrogen": [{"nearest_O_Å": 0.991, "next_O_Å": 1.64, "between_those_O_Å": 2.62, "nearest_O's_metals": "In at 2.20 Å (6 O), Sn at 2.21 Å (5 O)", "Bader_charge_e": 0.59}], "trapped_electrons": {"of_the_highest_filled_level": "Sn with 5 O has 12% (and gains 0.52 e), Sn with 5 O has 11% (and gains 0.50 e), Zn with 4 O has 5% (and gains 0.09 e)", "closest_of_those_metals": "Sn–Sn at 2.89 Å, against 3.11 in the perfect film"}}, "end_over_the_start_eV": {"r²SCAN": -0.17, "HSE06": -0.3, "DD-PBE0": -0.28, "HISS": -0.23, "HSE06, relaxed": -0.3}, "barrier_eV": {"r²SCAN": 1.33, "HSE06": 1.33, "DD-PBE0": 1.34, "HISS": 1.47, "HSE06, relaxed": 1.33}, "barrier's_range_across_methods": {"eV": 0.15, "percent_of_their_mean": 11}, "zero-point_change_eV": -0.05, "rates": {"100 °C": {"prefactor_THz": 76.0, "log10_of_the_rate_per_second": {"r²SCAN": -4.1, "HSE06": -4.0, "DD-PBE0": -4.3, "HISS": -6.0, "HSE06, relaxed": -4.1}, "range_in_decades": 2.0, "H's_rate_over_D's": 3.7}, "250 °C": {"prefactor_THz": 28.0, "log10_of_the_rate_per_second": {"r²SCAN": 0.6, "HSE06": 0.7, "DD-PBE0": 0.5, "HISS": -0.7, "HSE06, relaxed": 0.6}, "range_in_decades": 1.4, "H's_rate_over_D's": 2.0}, "400 °C": {"prefactor_THz": 20.0, "log10_of_the_rate_per_second": {"r²SCAN": 3.3, "HSE06": 3.4, "DD-PBE0": 3.2, "HISS": 2.3, "HSE06, relaxed": 3.3}, "range_in_decades": 1.1, "H's_rate_over_D's": 1.7}}}, {"hop": "from H on metal to a hydroxyl", "saddles_on_the_way": 1, "H_moves_Å": [2.5], "film's_change": {"furthest_move": "O by 0.56 Å", "move_over_0.5_Å": "1 O", "bonds_broken": "1 In–O, 1 Sn–O and 3 Zn–O", "bonds_made": "1 In–O and 1 Zn–O"}, "saddle": {"its_unstable_mode_moves_most": "H", "hydrogen": [{"nearest_O_Å": 1.372, "next_O_Å": 2.48, "between_those_O_Å": 2.98, "nearest_O's_metals": "Sn at 2.13 Å (6 O), Sn at 2.19 Å (6 O), In at 2.31 Å (5 O)", "its_metals": "Sn at 1.97 Å (5 O), Sn at 2.34 Å (6 O)", "Bader_charge_e": 0.05}], "atoms_within_3.5_Å_of_the_moving_H_xyz": "H 0.00 0.00 0.00; O 0.27 -0.57 -1.22; Sn -0.09 -0.66 1.86; Sn -1.67 -1.37 -0.90; O 1.82 -1.11 1.27; In 1.85 1.12 -1.26; O -1.00 -2.21 0.83; O -2.33 0.68 -0.98; O 1.96 1.68 0.81; Zn -2.56 0.91 1.09; Sn 0.29 2.42 1.77; Zn -1.36 1.77 -2.35; O 0.53 2.04 -2.51; O 0.41 0.94 3.18; O -0.19 3.44 0.02; Sn 1.13 -2.17 -2.43; O -2.40 -0.45 2.46", "imaginary_wavenumber_cm⁻¹": 1406}, "end": {"hydrogen_is": "a hydroxyl", "hydrogen": [{"nearest_O_Å": 1.039, "next_O_Å": 1.52, "between_those_O_Å": 2.55, "nearest_O's_metals": "Sn at 2.16 Å (6 O), Sn at 2.22 Å (6 O), In at 2.29 Å (6 O)", "Bader_charge_e": 0.63}], "trapped_electrons": {"of_the_highest_filled_level": "Sn with 5 O has 14% (and gains 0.59 e), Sn with 5 O has 12% (and gains 0.47 e)", "closest_of_those_metals": "Sn–Sn at 2.84 Å, against 3.11 in the perfect film"}}, "end_over_the_start_eV": {"r²SCAN": -0.17, "HSE06": -0.27, "DD-PBE0": -0.25, "HISS": -0.12}, "barrier_eV": {"r²SCAN": 1.46, "HSE06": 1.51, "DD-PBE0": 1.54, "HISS": 1.79, "HSE06, relaxed": 1.51}, "barrier's_range_across_methods": {"eV": 0.34, "percent_of_their_mean": 22}, "zero-point_change_eV": -0.09, "rates": {"100 °C": {"prefactor_THz": 1000.0, "log10_of_the_rate_per_second": {"r²SCAN": -4.7, "HSE06": -5.4, "DD-PBE0": -5.8, "HISS": -9.2, "HSE06, relaxed": -5.3}, "range_in_decades": 4.5, "H's_rate_over_D's": 5.4}, "250 °C": {"prefactor_THz": 220.0, "log10_of_the_rate_per_second": {"r²SCAN": 0.3, "HSE06": -0.2, "DD-PBE0": -0.5, "HISS": -2.9, "HSE06, relaxed": -0.2}, "range_in_decades": 3.2, "H's_rate_over_D's": 2.3}, "400 °C": {"prefactor_THz": 130.0, "log10_of_the_rate_per_second": {"r²SCAN": 3.2, "HSE06": 2.8, "DD-PBE0": 2.6, "HISS": 0.7, "HSE06, relaxed": 2.8}, "range_in_decades": 2.5, "H's_rate_over_D's": 1.8}}, "notes": ["At the end, relaxing in HSE06 led to another structure, with a move of 0.6 Å, so that has no value."]}]}], "note_on_the_runs": "A run of rough relaxations has up to four, with the time of all and the steps of the longest.", "run_times": ["rough r²SCAN relaxations of a search, in our DFT code, 9 runs (150 atoms): 489 to 1,579 s each on 4 vCPUs (AMD EPYC, Intel Xeon).", "rough r²SCAN bands, with their saddles and descents, in our DFT code, 28 runs (150 atoms): 683 to 6,850 s each on 4 vCPUs (AMD EPYC, Intel Xeon).", "r²SCAN saddle search and single point, in our DFT code, 3 runs (150 atoms): 205 to 508 s each on 8 vCPUs (AMD EPYC, Intel Xeon).", "single points in HSE06, DD-PBE0, HISS, with the search for lower states, in our DFT code, 6 runs (150 atoms): 37 to 89 s each on one H100.", "HSE06 saddle search and single point, in our DFT code, 3 runs (150 atoms): 34 to 40 s each on one H100.", "r²SCAN relaxation and single point, in our DFT code, 3 runs (150 atoms): 120 to 202 s each on 8 vCPUs (AMD EPYC).", "HSE06 relaxation and single point, in our DFT code, 3 runs (150 atoms): 24 to 32 s each on one H100.", "the whole cell's rough r²SCAN force constants, by finite differences, in our DFT code, 4 runs (150 atoms): 151 to 188 s each on one H100."]}